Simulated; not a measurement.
{"title": "Electromigration barriers: the Al antisite with a vacancy in Al6Re", "crystal": {"formula": "Al6Re", "structure": "space group Cmcm", "space group": "Cmcm (63)", "r²SCAN conventional cell's edges in Å, and its angles": [7.59, 6.573, 8.999, 90.0, 90.0, 90.0]}, "method": "Plane-wave PAW DFT in our DFT code, in a periodic cell of 112 sites, at the perfect crystal's lattice at 0 K, with no spin–orbit coupling or zero-point energy. The learned potential PET-MAD proposed the starting structures, and gives none of the values. Structures and vibrations are r²SCAN's, without spin, with 0.25 eV of Gaussian smearing and k-points about 0.24 Å⁻¹ apart. Energies are single points on an interpolated mesh that is three times as fine, extrapolated from 0.15 eV of smearing to none, each with a search for lower electronic and magnetic states at 0.35 Å⁻¹. PBEsol and RPBE take those structures, scaled to their own volumes of the crystal. The smooth cutoff's middle is 420 eV in r²SCAN and 360 eV in the others. Each energy is corrected to zero pressure, by r²SCAN's stress and bulk modulus.", "lab_check": "This method missed its lab check. The main method differed from the measured values of 12 energies of vacancies' formation and migration by 12% on average; 5 elements' activation energies of self-diffusion by 3% on average; 5 elements' diffusion coefficients at high temperatures by a factor of 6.9 on average (all too low); 7 tracers' activation energies in compounds by 27% on average (5 too high); and 4 tracers' diffusion coefficients in compounds by a factor of 110 on average (all too low). Those are in Al, Co, Cu, Mo, MoSi2, Ni2Si, Ni3Al, NiAl, TiAl and W, and we found no firm value for Ru, Rh or Ir. Only the compounds' tracers were outside our limits. Compounds were taken as exactly stoichiometric, though a slight excess of one element can move their energies by more than these misses.", "our_tests": "In r²SCAN, in five or six crystals of high symmetry, cells of over twice the size moved 24 single defects' formation energies by 2% on average (0.13 eV at most), and 10 vacancies' barriers by 2% (0.08 eV). One of those cells' 9 searches for an interstitial missed its lowest form, by 0.2 eV. Denser k-points moved such energies by under 1% on average, and prefactors by up to threefold. A second search, on another potential, repeated 20 of 20 defects' barriers, and VASP's single points differed on 13 by under 1% on average (0.04 eV at most). A search can still miss a lower form or route. ", "about": "As this defect travels it carries 1 Al atom with it and 2 Re atoms the other way. A migration barrier is the highest saddle of the lowest route found on which the defect advances without end, over the lowest form that has the same atoms, which needn't lie on that route. How much it carries depends on its number too, so the activation energy adds its formation energy, with atoms taken from or given to the bulk. That is an effective energy at 300 °C, with the chemical potentials that the bulk's single defects set at the exact composition. Rates are from classical harmonic transition-state theory, with the forms in equilibrium with each other, and are poor for barriers under about 0.15 eV. All methods use r²SCAN's vibrations of all the free atoms, in which any mode under 1.0 THz counts as that, but for a saddle's unstable one. Diffusion is that of a walk on the listed hops. A hop with no prefactor of its own takes that of r²SCAN's limiting one, and a form with no vibrations of its own takes the entropy of r²SCAN's lowest. The walk's count of parallel paths can be threefold off. The temperatures stand for a working chip, an accelerated test and the hottest step in making its wiring, at zero pressure. The current's force isn't calculated here. Lengths are in Å, volumes in Å³, charges in e and moments in μB. Bader charges are rough, and are left out where the program found their basins unstable.", "search": {"about": "The potential tried hops of near atoms of either element into an empty site, and of two in a chain where one alone fell back. The defect had to stay within about 5 Å across, with at most three further misplaced atoms or empty sites. It sought no saddle over 7 eV. r²SCAN screened the likely hops by single points, and refined the lowest routes by climbing-image elastic bands.", "on the potential": {"forms": 53, "elastic bands": 608}, "in r²SCAN": {"single points": 10, "relaxations": 5, "elastic bands": 0}}, "effective formation energy of its lowest form, eV": {"r²SCAN": 2.35, "PBEsol": 2.32, "RPBE": 2.07, "spread": "0.28 eV, or 12% of their mean size"}, "binding energy of form 1 against its parts far apart (Re vacancy and Al on Re's site), in eV, positive if bound": {"r²SCAN": 0.07, "PBEsol": 0.14, "RPBE": 0.14}, "supercell": [[0.0, 13.1459, 0.0], [-7.59, 6.573, -8.9986], [-7.59, -6.573, 8.9986]], "perfect crystal, in r²SCAN": {"Al": {}, "Re": {}}, "forms, with energies over each method's lowest": [{"form": 1, "energy, eV": {"r²SCAN": 0.0, "PBEsol": 0.0, "RPBE": 0.0}, "in r²SCAN": {"parts": [{"part": "Re vacancy", "neighbours": {"Al": "1 at 2.28, 2 at 2.37, 1 at 2.53, 1 at 2.60, 1 at 2.63, 2 at 2.65, 2 at 2.70"}, "neighbours in the perfect cell": {"Al": "2 at 2.52, 2 at 2.59, 4 at 2.63, 2 at 2.66"}}, {"part": "Al on Re's site", "neighbours": {"Al": "1 at 2.61, 1 at 2.64, 2 at 2.65, 2 at 2.68, 2 at 2.73, 1 at 2.83, 1 at 2.93"}}], "the parts' distances from each other, from an antisite's lattice site": [5.02], "structure": {"elements, in order": "Al97Re14", "positions": [[-8.9867, 10.0559, -0.0657], [-6.1885, -3.1636, 4.5656], [-6.1869, 9.9891, -0.0667], [-8.9864, -3.0944, 4.5649], [-7.5998, 7.6131, 5.1606], [-7.5351, 12.2941, 0.9172], [-7.5542, -5.7641, 7.9182], [-7.5347, -0.8541, 3.5848], [-6.1972, 7.7627, 2.2478], [-8.9704, -1.3411, 6.8849], [-8.9885, 7.7995, 2.246], [-6.235, -1.3246, 6.8465], [-8.9292, 3.2501, -0.0096], [-6.2347, 3.1996, 4.489], [-6.2342, 3.1923, 0.0105], [-8.9278, 3.2577, 4.5089], [-7.6525, 0.8463, 5.4957], [-7.5875, 5.5758, 0.8016], [-7.5819, 0.933, 8.1826], [-7.5886, 5.5853, 3.6819], [-6.1613, 1.3537, 2.2508], [-8.9428, 5.2351, 6.693], [-8.992, 1.3391, 2.2513], [-6.222, 5.2215, 6.6703], [-5.121, 6.5393, 0.0024], [-10.0463, 13.2086, -4.5063], [-2.4561, 6.6398, 0.0063], [-5.1218, 6.5351, 4.4957], [-11.3768, 10.7438, -3.7017], [-3.8635, 9.0217, 0.9269], [-11.4718, 10.715, -0.9961], [-3.8625, 9.0143, 3.5811], [-2.4033, 4.6258, 2.2497], [-12.7482, 1.9343, -2.2361], [-5.176, 4.6094, 2.2467], [-10.0191, 1.9379, -2.245], [-1.3305, 9.8455, 0.0287], [-6.2559, 3.3145, -4.5132], [-13.8466, 9.8871, 0.0148], [-8.9202, 3.2754, -4.5267], [-7.5825, 14.0812, -3.6866], [-7.626, 18.9061, -8.0781], [-7.6526, 0.8431, -0.9999], [-7.626, 5.7624, -5.4196], [-6.218, 14.5182, -6.7486], [-8.943, 5.2342, -2.192], [-8.9429, 14.5205, -6.7472], [-6.2217, 5.2206, -2.1673], [-5.1878, 0.0188, -0.0496], [-10.0225, 6.6195, -4.4841], [-2.4335, 0.0432, -0.0138], [-5.1871, 0.0217, 4.5495], [-11.3012, 4.2218, -3.6267], [-3.7858, 2.2499, 0.9239], [-11.3938, 4.1492, -0.9288], [-3.7867, 2.2519, 3.5739], [-2.339, 11.3528, 2.2508], [-12.7676, 8.5096, -2.2133], [-5.0274, 11.5069, 2.2524], [-10.0225, 8.5169, -2.1805], [-1.3445, 3.21, 0.0123], [-6.2691, 9.8261, -4.4962], [-13.8588, 3.2569, -0.0032], [-8.9348, 9.7801, -4.5115], [-7.554, 7.3789, -3.4121], [-7.589, 12.2389, -8.1107], [-7.6009, 7.623, -0.6489], [-7.588, 12.2357, -5.3832], [-6.2152, 7.9277, -6.7494], [-8.9702, 11.8045, -2.386], [-8.9851, 7.9349, -6.7497], [-6.2351, 11.8215, -2.3502], [-12.719, 6.6011, 0.0124], [-10.067, 6.5154, 4.4929], [-10.0681, 6.5138, 0.006], [-5.1282, 13.1764, -4.5113], [-3.8044, 10.7251, -3.5745], [-11.3266, 9.0096, 0.9076], [-3.7093, 10.7895, -0.8785], [-11.3262, 9.0105, 3.5905], [-10.0183, 4.6273, 2.2483], [-5.1774, 1.9358, -2.2862], [-12.7575, 4.6366, 2.2514], [-2.4326, 1.9438, -2.3156], [-12.7123, 0.0177, -0.0141], [-10.0301, -0.0996, 4.4949], [-10.0296, -0.0975, 0.0044], [-5.123, 6.5911, -4.4849], [-3.8809, 4.1408, -3.5013], [-11.3918, 2.4072, 0.895], [-3.7871, 4.1729, -0.7945], [-11.3899, 2.4054, 3.6066], [-10.0764, 11.243, 2.2497], [-5.1581, 8.508, -2.2626], [-12.7864, 11.2456, 2.2496], [-2.4287, 8.5109, -2.2596], [-7.5375, 10.0008, 2.2493], [-7.5977, -3.5439, 6.7257], [-7.5971, 3.5139, 2.2492], [-7.5907, 3.0233, 6.7538], [-3.7825, 6.8426, 2.2491], [-11.3839, 12.8731, -2.2704], [-7.5826, 16.7342, -6.7482], [-7.5906, 3.0225, -2.254], [-11.3857, 6.3122, -2.2541], [-7.5877, 10.1164, -6.749], [-7.5978, 9.6022, -2.2261], [-11.3875, 6.8459, 2.2497], [-3.7956, 12.8848, -2.2443], [-11.3931, 0.2823, 2.2497], [-3.7941, 6.3004, -2.2292]]}}}, {"form": 2, "energy, eV": {"r²SCAN": 0.01, "PBEsol": 0.03, "RPBE": 0.02}, "in r²SCAN": {"parts": ["Re vacancy", "Al on Re's site"], "the parts' distances from each other, from an antisite's lattice site": [5.02], "other atoms far off any site, with that distance": [["Al", 0.8]]}}, {"form": 3, "energy, eV": {"r²SCAN": 0.02, "PBEsol": 0.06, "RPBE": 0.05}, "in r²SCAN": {"parts": ["Re vacancy", "Al on Re's site"], "the parts' distances from each other, from an antisite's lattice site": [5.02], "other atoms far off any site, with that distance": [["Al", 0.78]]}}, {"form": 4, "energy, eV": {"r²SCAN": 0.07, "PBEsol": 0.22, "RPBE": 0.15}, "in r²SCAN": {"parts": [{"part": "Al vacancy", "site's multiplicity and symmetry": "8, ..m"}, "Al on Re's site", "Al on Re's site"], "the parts' distances from each other, from an antisite's lattice site": [2.59, 2.66, 5.02]}}], "hops, with energies likewise": [], "directions": {"along a": "The search found no route that advances without end.", "along b": "The search found no route that advances without end.", "along c": "The search found no route that advances without end."}, "for reference, copper's vacancy, calculated alike": {"migration barrier, eV": {"r²SCAN": 0.81, "PBEsol": 0.82, "RPBE": 0.69}, "activation energy, with its formation, eV": {"r²SCAN": 1.96, "PBEsol": 2.07, "RPBE": 1.68}}, "run_times": ["r²SCAN relaxation of the crystal, and its stresses in each functional, in our DFT code (14 atoms): 154 s on 16 vCPUs (Intel Xeon).", "r²SCAN relaxation in our DFT code, 6 runs (111 to 112 atoms): 26 to 52 s each on 16 vCPUs (AMD EPYC, Intel Xeon, Intel Xeon 6975P-C).", "r²SCAN single point, with a search for lower electronic states, in our DFT code (112 atoms): 26 s on one H100.", "PBEsol single point, with a search for lower electronic states, in our DFT code (112 atoms): 12 s on one H100.", "RPBE single point, with a search for lower electronic states, in our DFT code (112 atoms): 12 s on one H100.", "r²SCAN vibrations in our DFT code, 2 runs (112 atoms): 17 s each on one H100.", "search for forms and paths on a learned potential (111 atoms): 6,324 s on 16 vCPUs (Intel Xeon).", "r²SCAN single points on proposed structures in our DFT code, 2 runs (111 atoms): 71 to 117 s each on 16 vCPUs (AMD EPYC, Intel Xeon).", "r²SCAN single point, with a search for lower electronic states, in our DFT code, 4 runs (111 atoms): 161 to 568 s each on 16 vCPUs (AMD EPYC, Intel Xeon, Intel Xeon 6975P-C).", "PBEsol single point, with a search for lower electronic states, in our DFT code, 4 runs (111 atoms): 68 to 98 s each on 16 vCPUs (AMD EPYC, Intel Xeon, Intel Xeon 6975P-C).", "RPBE single point, with a search for lower electronic states, in our DFT code, 4 runs (111 atoms): 132 to 219 s each on 16 vCPUs (Intel Xeon).", "r²SCAN vibrations, for some of the atoms, in our DFT code, 2 runs (111 atoms): 2,900 to 3,411 s each on 16 vCPUs (AMD EPYC, Intel Xeon).", "r²SCAN vibrations, for some of the atoms, in our DFT code, 3 runs (111 atoms): 59 to 61 s each on one H100."]}